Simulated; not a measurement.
{"series": "Adsorption of the chlorosilanes on bare AlN(10-10)", "what_changes": "the number of Cl", "about": "These values are gathered from the members' own records, and the series may have further members that aren't given here. A pair of members is compared in the methods that have both. The methods disagree on it if two put it in opposite orders, each by more than any stated margin, and it's otherwise too close to tell if one is within that margin. Signs are counted likewise. A percentage is null where the mean size is within the margin. Agreement between methods doesn't show that they're right.", "quantities": [{"quantity": "adsorption energy, in eV", "methods_and_checks": ["Plane-wave PAW DFT, with one adsorbate in a periodic slab's cell. A learned potential proposed the poses, r²SCAN+rVV10 relaxed the best, and the other functionals took its lowest structure, which they relaxed again on metals and left as it was elsewhere, so another form may be lower in them. Each value is for the lowest structure found in which the adsorbate stays whole, counted from the clean slab and the free adsorbate, and is negative for binding. A member that reacted in every start, or in effect in its lowest structure, is missing. Reactions weren't searched for and no barrier was calculated, so a member with no remark on a lower product may be only metastable too. Members can also differ in their cell, as each one's coverage shows, and unlike surfaces in their slab's thickness and in how fully they're ended."], "members": [{"member": "SiH4", "note": "1.1 per nm²; H partly bonded to the surface's Al at 1.89 Å; the search also met a lower product of a reaction, at -2.58 eV in r²SCAN+rVV10; its class is unchecked against measurements", "r²SCAN+rVV10": -0.58, "rev-vdW-DF2": -0.53, "RPBE-D3": -0.54, "HSE06-D3": -0.71, "ωB97M-V": -0.6}, {"member": "SiH2Cl2", "note": "1.1 per nm²; Si bonded to the surface's N at 1.72 Å, with 1 Si–Cl bond much stretched; the search also met a lower product of a reaction, at -3.96 eV in r²SCAN+rVV10; its class is unchecked against measurements; its own record has a doubt", "r²SCAN+rVV10": -3.23, "rev-vdW-DF2": -2.94, "RPBE-D3": -2.94, "HSE06-D3": -3.51, "ωB97M-V": -3.24}, {"member": "SiHCl3", "note": "1.1 per nm²; Si bonded to the surface's N at 1.72 Å, with 1 Si–Cl bond much stretched; the search also met a lower product of a reaction, at -3.78 eV in r²SCAN+rVV10; its class is unchecked against measurements; its own record has a doubt", "r²SCAN+rVV10": -3.03, "rev-vdW-DF2": -2.74, "RPBE-D3": -2.76, "HSE06-D3": -3.35, "ωB97M-V": -3.06}, {"member": "SiCl4", "note": "1.1 per nm²; Cl partly bonded to the surface's Al at 2.67 Å; the search also met a lower product of a reaction, at -3.58 eV in r²SCAN+rVV10; its class is unchecked against measurements", "r²SCAN+rVV10": -0.75, "rev-vdW-DF2": -0.64, "RPBE-D3": -0.63, "HSE06-D3": -0.98, "ωB97M-V": -0.84}], "agreement": {"margin": 0.05, "all methods": {"on_each_member's_sign": {"agree": 4, "disagree": 0}, "on_each_pair's_order": {"agree": 6, "disagree": 0}}, "rev-vdW-DF2 against r²SCAN+rVV10": {"on_each_member's_sign": {"agree": 4, "disagree": 0}, "on_each_pair's_order": {"agree": 6, "disagree": 0}, "mean_difference": 0.185, "mean_absolute_difference_as_percent_of_the_mean_size": 9.7, "mean_absolute_difference_in_changes_between_members_as_percent_of_their_mean_size": 8.8}, "RPBE-D3 against r²SCAN+rVV10": {"on_each_member's_sign": {"agree": 4, "disagree": 0}, "on_each_pair's_order": {"agree": 6, "disagree": 0}, "mean_difference": 0.18, "mean_absolute_difference_as_percent_of_the_mean_size": 9.5, "mean_absolute_difference_in_changes_between_members_as_percent_of_their_mean_size": 8.8}, "HSE06-D3 against r²SCAN+rVV10": {"on_each_member's_sign": {"agree": 4, "disagree": 0}, "on_each_pair's_order": {"agree": 6, "disagree": 0}, "mean_difference": -0.24, "mean_absolute_difference_as_percent_of_the_mean_size": 12.6, "mean_absolute_difference_in_changes_between_members_as_percent_of_their_mean_size": 6.1}, "ωB97M-V against r²SCAN+rVV10": {"on_each_member's_sign": {"agree": 4, "disagree": 0}, "on_each_pair's_order": {"agree": 6, "disagree": 0}, "mean_difference": -0.0375, "mean_absolute_difference_as_percent_of_the_mean_size": 2.0, "mean_absolute_difference_in_changes_between_members_as_percent_of_their_mean_size": 2.4}}}]}